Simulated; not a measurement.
{"series": "Thermal ALD on Mo(110) from Mo(PhMe)2", "what_changes": "the co-reactant", "about": "These values are gathered from the members' own records, and the series may have further members that aren't given here. A pair of members is compared in the methods that have both. The methods disagree on it if two put it in opposite orders, each by more than any stated margin, and it's otherwise too close to tell if one is within that margin. Signs are counted likewise. A percentage is null where the mean size is within the margin. Agreement between methods doesn't show that they're right.", "quantities": [{"quantity": "the lowest temperature at which the film grows, limited or not, in K", "methods_and_checks": ["Our own mean-field simulations of thermal ALD on one face of the film, every 25 °C from 50 to 650 °C, with rate constants from plane-wave DFT: rev-vdW-DF2's structures and vibrations, and each functional's single points. Doses are 10 Pa of the precursor for 2 s and 100 Pa of each co-reactant for 10 s. optB88-vdW is close kin to rev-vdW-DF2, and RPBE has no dispersion, which can give a molecule a false barrier to landing. The model has only the film's own surface and buries free carbon only where a quantity says so, so it can miss the decomposition that ends a real window. It assumes that by-products never return, so that an uphill cycle can run, that a dose of Si or B limits itself, and that just one layer of a compound film can react in a cycle, and mixes freely. It also assumes that H and a co-reactant's own species don't crowd the precursor's, though in DFT's layers they do. Many windows rest on that, so a note gives rev-vdW-DF2's value with shared crowding where it differs. Each cycle has its own list of steps, whose choice can change a carbon-bearing precursor's growth hundreds of times, and decide whether there is any. A full layer can jam, since a step's products need their whole size in it, which can give a false lack of growth. Growth can be very sensitive to those sizes: making one residue 7% smaller cut one cycle's a hundredfold, and giving fragments that differ only in H their own sizes, in place of one, moved some onsets by over 200 K, in several functionals alike. Growth counts as the film's where it's near its composition, the precursor doesn't go on depositing with its residues, and no one foreign solid stays favoured, with over one atom a nm² of its foreign elements on the face, through all the doses (in unlimited growth, the precursor's) of the last cycle, or of most of the last ones where they swing. One usually is after some dose, so a real film may be impure. Growth doesn't count as self-limited where a longer dose of the precursor, or of a co-reactant with Al or Zn, was found to raise the deposit steeply, to several layers. All four functionals put every checked deposition from a halide, a carbonyl or RuO4 too far uphill, by about half of its enthalpy's mean size, so a lack of growth, or etching, may be false even where they agree. This model missed our pass mark against published processes (70% of each outcome right, and temperatures within 50 K, better than guessing their median and 75% in order). So did an earlier version, whose cases guided its changes. It ran at its own doses, on flat faces, and is fitted to no case, but wasn't built blind to any. Growth counted, self-limited or not, at any temperature that the paper tried, unless one foreign solid stayed favoured. The figures are rev-vdW-DF2's. Its new cases are too few for a pass. Of 6 processes that grew the metal, it grew it in 3, but all of those are just old cases with one more dose. In 6 that grew an oxide or a nitride, it grew no metal, but nothing else either. For 7 precursors, its temperatures of decomposition were a mean 219 K from the published ones (42% of the absolute temperature; +162 K with its sign), or 120 K (23%; +40 K) if their carbon can become graphite, against 85 K for guessing their median. Many of the published ones are only upper bounds, and one is disputed. On the old cases, which are no test of the changes, it grew the metal in 19 of the 24 that did (RPBE in 4, and rev-vdW-DF2 in 2 if every adsorbate crowds every other), and wrongly in 3 of the 11 that didn't. It was off by 78 K (16%; +58 K) in 18 lowest reported temperatures of growth, against 47 K for guessing, and by 267 K (50%; +255 K) in 8 of decomposition, or 126 K (24%; +37 K) with graphite, against 86 K. Temperatures outside 50 to 650 °C count as those ends, and without graphite 9 of the 15 precursors didn't decompose below 650 °C. Most of the processes that grew the metal burn the ligands of Ru, Rh or Ir, and none confirms the model's growth from a chloride, or of a silicide or an aluminide. The model also missed our pass mark on published processes for Co, Cu, Ni, Pt, W and four nitrides, with no silicide or aluminide among them. They were listed beforehand, but the model was then changed after runs on closely related cycles, and a few weren't calculated. In rev-vdW-DF2 it grew the metal in 13 of 15 that did (7 if every adsorbate crowds every other, and 4 in RPBE), though two of those were only a Cu precursor's own decomposition. The count stayed at 13 until more of nitrogen's steps were added, which made it 14, but that came after these results had been seen, so the gain is no test. It grew the metal in just 2 of 12 more that had been set aside as poorer tests. It grew a conducting nitride in 2 of 10 that did, and only from 450 °C. Of 28 that gave an oxide, another nitride or nothing, it wrongly grew the conductor in 11 (4 with that crowding), and nothing in 14. With O₂ or O₃ as the only co-reactant, all 12 processes of Co, Cu, Ni and W really gave oxides, but it gave the metal in 7. It was off by a mean 122 K (23% of the absolute temperature; +89 K with its sign) in 11 lowest reported temperatures of growth, most of all on the nitrides, against 79 K for guessing their median. In 11 temperatures of decomposition, many only bounds and none on Cu or Ni, it was off by 264 K (51%; +264 K), or 135 K (26%; +84 K) with graphite, against 66 K. Those figures count as 650 °C the 2 that didn't grow below that, and the 7 that didn't decompose (1 with graphite)."], "members": [{"member": "(CH3)2NNH2", "note": "None up to 923 K in rev-vdW-DF2, r²SCAN+rVV10, optB88-vdW and RPBE. The precursor's carbon has no sink in the model's main runs, so any that stays shuts the face, and limits the growth by assumption. A lack of deposition by the precursor alone, or a window's upper end, is therefore no sign that it's stable. In the other limit, if its carbon can also become graphite with no barrier, which may be too easy, the precursor alone first goes on depositing at 100 °C in rev-vdW-DF2. Only bare C atoms and chains become graphite, so any other fragments can jam the face, and delay that by over 100 K."}, {"member": "(CH3)3CNH2", "note": "None up to 923 K in rev-vdW-DF2, r²SCAN+rVV10, optB88-vdW and RPBE. The precursor's carbon has no sink in the model's main runs, so any that stays shuts the face, and limits the growth by assumption. A lack of deposition by the precursor alone, or a window's upper end, is therefore no sign that it's stable. In the other limit, if its carbon can also become graphite with no barrier, which may be too easy, the precursor alone first goes on depositing at 100 °C in rev-vdW-DF2. Only bare C atoms and chains become graphite, so any other fragments can jam the face, and delay that by over 100 K."}, {"member": "CH3CH(CH3)OH", "note": "None up to 923 K in rev-vdW-DF2, r²SCAN+rVV10, optB88-vdW and RPBE. The precursor's carbon has no sink in the model's main runs, so any that stays shuts the face, and limits the growth by assumption. A lack of deposition by the precursor alone, or a window's upper end, is therefore no sign that it's stable. In the other limit, if its carbon can also become graphite with no barrier, which may be too easy, the precursor alone first goes on depositing at 100 °C in rev-vdW-DF2. Only bare C atoms and chains become graphite, so any other fragments can jam the face, and delay that by over 100 K."}, {"member": "CH3CH2I and then H2", "note": "None up to 923 K in rev-vdW-DF2, r²SCAN+rVV10, optB88-vdW and RPBE. The precursor's carbon has no sink in the model's main runs, so any that stays shuts the face, and limits the growth by assumption. A lack of deposition by the precursor alone, or a window's upper end, is therefore no sign that it's stable. In the other limit, if its carbon can also become graphite with no barrier, which may be too easy, the precursor alone first goes on depositing at 100 °C in rev-vdW-DF2. Only bare C atoms and chains become graphite, so any other fragments can jam the face, and delay that by over 100 K."}, {"member": "CH3CH2OH", "note": "None up to 923 K in rev-vdW-DF2, r²SCAN+rVV10, optB88-vdW and RPBE. The precursor's carbon has no sink in the model's main runs, so any that stays shuts the face, and limits the growth by assumption. A lack of deposition by the precursor alone, or a window's upper end, is therefore no sign that it's stable. In the other limit, if its carbon can also become graphite with no barrier, which may be too easy, the precursor alone first goes on depositing at 100 °C in rev-vdW-DF2. Only bare C atoms and chains become graphite, so any other fragments can jam the face, and delay that by over 100 K."}, {"member": "CH3OH", "note": "None up to 923 K in rev-vdW-DF2, r²SCAN+rVV10, optB88-vdW and RPBE. The precursor's carbon has no sink in the model's main runs, so any that stays shuts the face, and limits the growth by assumption. A lack of deposition by the precursor alone, or a window's upper end, is therefore no sign that it's stable. In the other limit, if its carbon can also become graphite with no barrier, which may be too easy, the precursor alone first goes on depositing at 100 °C in rev-vdW-DF2. Only bare C atoms and chains become graphite, so any other fragments can jam the face, and delay that by over 100 K."}, {"member": "H2", "note": "None up to 923 K in rev-vdW-DF2, r²SCAN+rVV10, optB88-vdW and RPBE. The precursor's carbon has no sink in the model's main runs, so any that stays shuts the face, and limits the growth by assumption. A lack of deposition by the precursor alone, or a window's upper end, is therefore no sign that it's stable. In the other limit, if its carbon can also become graphite with no barrier, which may be too easy, the precursor alone first goes on depositing at 100 °C in rev-vdW-DF2. Only bare C atoms and chains become graphite, so any other fragments can jam the face, and delay that by over 100 K."}, {"member": "H2O", "note": "None up to 923 K in RPBE. With shared crowding, none. The cycles already deposit from 648 K in rev-vdW-DF2 (solid MoC), 673 K in r²SCAN+rVV10 (solid MoC) and 623 K in optB88-vdW (solid MoC), and only the favouring of that solid keeps this from counting. How much of it would form wasn't calculated. The precursor's carbon has no sink in the model's main runs, so any that stays shuts the face, and limits the growth by assumption. A lack of deposition by the precursor alone, or a window's upper end, is therefore no sign that it's stable. In the other limit, if its carbon can also become graphite with no barrier, which may be too easy, the precursor alone first goes on depositing at 100 °C in rev-vdW-DF2. Only bare C atoms and chains become graphite, so any other fragments can jam the face, and delay that by over 100 K. Near or below the simulated amounts of O*, DFT's layers rebuild the face or react, so their saturation is unsure, and a real face may go on reacting.", "rev-vdW-DF2": 723.0, "r²SCAN+rVV10": 748.0, "optB88-vdW": 723.0}, {"member": "H2O2", "note": "None up to 923 K in RPBE. With shared crowding, none. The cycles already deposit from 598 K in rev-vdW-DF2 (solid MoO2), 648 K in r²SCAN+rVV10 (solid MoO2) and 598 K in optB88-vdW (solid MoO2), and only the favouring of that solid keeps this from counting. How much of it would form wasn't calculated. At 400 °C rev-vdW-DF2 favours solid C after Mo(PhMe)2, by 0.43 eV an atom; and MoO2 after H2O2, by 1.44 eV an atom. The model keeps such atoms on top, for another dose to remove, so a real film may be less pure, or that solid. Its outcome depends on steps whose tops weren't found. The precursor's carbon has no sink in the model's main runs, so any that stays shuts the face, and limits the growth by assumption. A lack of deposition by the precursor alone, or a window's upper end, is therefore no sign that it's stable. In the other limit, if its carbon can also become graphite with no barrier, which may be too easy, the precursor alone first goes on depositing at 100 °C in rev-vdW-DF2. Only bare C atoms and chains become graphite, so any other fragments can jam the face, and delay that by over 100 K. Near or below the simulated amounts of O*, DFT's layers rebuild the face or react, so their saturation is unsure, and a real face may go on reacting.", "rev-vdW-DF2": 648.0, "r²SCAN+rVV10": 698.0, "optB88-vdW": 648.0}, {"member": "HCHO", "note": "None up to 923 K in rev-vdW-DF2, r²SCAN+rVV10, optB88-vdW and RPBE. The cycles already deposit from 798 K in rev-vdW-DF2 (solid C), 848 K in r²SCAN+rVV10 (solid C) and 773 K in optB88-vdW (solid C), and only the favouring of that solid keeps this from counting. How much of it would form wasn't calculated. The precursor's carbon has no sink in the model's main runs, so any that stays shuts the face, and limits the growth by assumption. A lack of deposition by the precursor alone, or a window's upper end, is therefore no sign that it's stable. In the other limit, if its carbon can also become graphite with no barrier, which may be too easy, the precursor alone first goes on depositing at 100 °C in rev-vdW-DF2. Only bare C atoms and chains become graphite, so any other fragments can jam the face, and delay that by over 100 K. Near or below the simulated amounts of O*, DFT's layers rebuild the face or react, so their saturation is unsure, and a real face may go on reacting."}, {"member": "HCOOH", "note": "None up to 923 K in RPBE. With shared crowding, none. The cycles already deposit from 648 K in r²SCAN+rVV10 (solid MoO2), and only the favouring of that solid keeps this from counting. How much of it would form wasn't calculated. At 400 °C rev-vdW-DF2 favours solid C after Mo(PhMe)2, by 0.43 eV an atom; and MoO2 after HCOOH, by 0.63 eV an atom. The model keeps such atoms on top, for another dose to remove, so a real film may be less pure, or that solid. The precursor's carbon has no sink in the model's main runs, so any that stays shuts the face, and limits the growth by assumption. A lack of deposition by the precursor alone, or a window's upper end, is therefore no sign that it's stable. In the other limit, if its carbon can also become graphite with no barrier, which may be too easy, the precursor alone first goes on depositing at 100 °C in rev-vdW-DF2. Only bare C atoms and chains become graphite, so any other fragments can jam the face, and delay that by over 100 K. At 375 °C in rev-vdW-DF2; 350 °C in r²SCAN+rVV10; 400 °C in optB88-vdW, where no growth is given, Mo starts to deposit within 200 more cycles, though perhaps not as the pure film. A functional was run so long at one temperature at most, so growth may start late at others too. Near or below the simulated amounts of O*, DFT's layers rebuild the face or react, so their saturation is unsure, and a real face may go on reacting.", "rev-vdW-DF2": 673.0, "r²SCAN+rVV10": 673.0, "optB88-vdW": 698.0}, {"member": "HI and then H2", "note": "None up to 923 K in rev-vdW-DF2, r²SCAN+rVV10, optB88-vdW and RPBE. The precursor's carbon has no sink in the model's main runs, so any that stays shuts the face, and limits the growth by assumption. A lack of deposition by the precursor alone, or a window's upper end, is therefore no sign that it's stable. In the other limit, if its carbon can also become graphite with no barrier, which may be too easy, the precursor alone first goes on depositing at 100 °C in rev-vdW-DF2. Only bare C atoms and chains become graphite, so any other fragments can jam the face, and delay that by over 100 K."}, {"member": "N2H4", "note": "None up to 923 K in rev-vdW-DF2, r²SCAN+rVV10, optB88-vdW and RPBE. With shared crowding, 848 K. The cycles already deposit from 723 K in rev-vdW-DF2 (solid MoC), 773 K in r²SCAN+rVV10 (solid MoC) and 698 K in optB88-vdW (solid C), and only the favouring of that solid keeps this from counting. How much of it would form wasn't calculated. The precursor's carbon has no sink in the model's main runs, so any that stays shuts the face, and limits the growth by assumption. A lack of deposition by the precursor alone, or a window's upper end, is therefore no sign that it's stable. In the other limit, if its carbon can also become graphite with no barrier, which may be too easy, the precursor alone first goes on depositing at 100 °C in rev-vdW-DF2. Only bare C atoms and chains become graphite, so any other fragments can jam the face, and delay that by over 100 K. Near or below the simulated amounts of CN*, NH* and N*, DFT's layers rebuild the face or react, so their saturation is unsure, and a real face may go on reacting."}, {"member": "N2O", "note": "None up to 923 K in RPBE. With shared crowding, none. The cycles already deposit from 598 K in rev-vdW-DF2 (solid MoO2), 648 K in r²SCAN+rVV10 (solid MoO2) and 598 K in optB88-vdW (solid MoO2), and only the favouring of that solid keeps this from counting. How much of it would form wasn't calculated. At 400 °C rev-vdW-DF2 favours solid C after Mo(PhMe)2, by 0.43 eV an atom; and MoO2 after N2O, by 1.63 eV an atom. The model keeps such atoms on top, for another dose to remove, so a real film may be less pure, or that solid. Its outcome depends on steps whose tops weren't found. The precursor's carbon has no sink in the model's main runs, so any that stays shuts the face, and limits the growth by assumption. A lack of deposition by the precursor alone, or a window's upper end, is therefore no sign that it's stable. In the other limit, if its carbon can also become graphite with no barrier, which may be too easy, the precursor alone first goes on depositing at 100 °C in rev-vdW-DF2. Only bare C atoms and chains become graphite, so any other fragments can jam the face, and delay that by over 100 K. Near or below the simulated amounts of O*, DFT's layers rebuild the face or react, so their saturation is unsure, and a real face may go on reacting.", "rev-vdW-DF2": 648.0, "r²SCAN+rVV10": 698.0, "optB88-vdW": 648.0}, {"member": "NH3", "note": "None up to 923 K in rev-vdW-DF2, r²SCAN+rVV10, optB88-vdW and RPBE. The cycles already deposit from 873 K in optB88-vdW (solid MoC), and only the favouring of that solid keeps this from counting. How much of it would form wasn't calculated. The precursor's carbon has no sink in the model's main runs, so any that stays shuts the face, and limits the growth by assumption. A lack of deposition by the precursor alone, or a window's upper end, is therefore no sign that it's stable. In the other limit, if its carbon can also become graphite with no barrier, which may be too easy, the precursor alone first goes on depositing at 100 °C in rev-vdW-DF2. Only bare C atoms and chains become graphite, so any other fragments can jam the face, and delay that by over 100 K."}, {"member": "NH3 and then H2", "note": "None up to 923 K in rev-vdW-DF2, r²SCAN+rVV10, optB88-vdW and RPBE. The cycles already deposit from 873 K in optB88-vdW (solid MoC), and only the favouring of that solid keeps this from counting. How much of it would form wasn't calculated. The precursor's carbon has no sink in the model's main runs, so any that stays shuts the face, and limits the growth by assumption. A lack of deposition by the precursor alone, or a window's upper end, is therefore no sign that it's stable. In the other limit, if its carbon can also become graphite with no barrier, which may be too easy, the precursor alone first goes on depositing at 100 °C in rev-vdW-DF2. Only bare C atoms and chains become graphite, so any other fragments can jam the face, and delay that by over 100 K. Near or below the simulated amounts of CN*, DFT's layers rebuild the face or react, so their saturation is unsure, and a real face may go on reacting."}, {"member": "O2", "note": "None up to 923 K in RPBE. With shared crowding, none. The cycles already deposit from 598 K in rev-vdW-DF2 (solid MoO2), 648 K in r²SCAN+rVV10 (solid MoO2) and 598 K in optB88-vdW (solid MoO2), and only the favouring of that solid keeps this from counting. How much of it would form wasn't calculated. At 400 °C rev-vdW-DF2 favours solid C after Mo(PhMe)2, by 0.43 eV an atom; and MoO2 after O2, by 1.51 eV an atom. The model keeps such atoms on top, for another dose to remove, so a real film may be less pure, or that solid. Its outcome depends on steps whose tops weren't found. With O2 or O3 alone, all 12 checked published processes of Co, Cu, Ni and W gave oxides, which can't grow in these cycles, so the growth of metallic Mo is probably false. The precursor's carbon has no sink in the model's main runs, so any that stays shuts the face, and limits the growth by assumption. A lack of deposition by the precursor alone, or a window's upper end, is therefore no sign that it's stable. In the other limit, if its carbon can also become graphite with no barrier, which may be too easy, the precursor alone first goes on depositing at 100 °C in rev-vdW-DF2. Only bare C atoms and chains become graphite, so any other fragments can jam the face, and delay that by over 100 K. Near or below the simulated amounts of O*, DFT's layers rebuild the face or react, so their saturation is unsure, and a real face may go on reacting.", "rev-vdW-DF2": 648.0, "r²SCAN+rVV10": 698.0, "optB88-vdW": 648.0}, {"member": "O2 and then CH3OH", "note": "None up to 923 K in RPBE. With shared crowding, none. The cycles already deposit from 423 K in r²SCAN+rVV10 (solid MoO2), and only the favouring of that solid keeps this from counting. How much of it would form wasn't calculated. At 175 °C rev-vdW-DF2 favours solid C after Mo(PhMe)2, by 0.49 eV an atom; and MoO2 after O2, by 1.70 eV an atom; and MoC after CH3OH, by 0.30 eV an atom. The model keeps such atoms on top, for another dose to remove, so a real film may be less pure, or that solid. Its outcome depends on steps whose tops weren't found. The precursor's carbon has no sink in the model's main runs, so any that stays shuts the face, and limits the growth by assumption. A lack of deposition by the precursor alone, or a window's upper end, is therefore no sign that it's stable. In the other limit, if its carbon can also become graphite with no barrier, which may be too easy, the precursor alone first goes on depositing at 100 °C in rev-vdW-DF2. Only bare C atoms and chains become graphite, so any other fragments can jam the face, and delay that by over 100 K. Near or below the simulated amounts of O*, DFT's layers rebuild the face or react, so their saturation is unsure, and a real face may go on reacting.", "rev-vdW-DF2": 398.0, "r²SCAN+rVV10": 823.0, "optB88-vdW": 398.0}, {"member": "O2 and then H2", "note": "None up to 923 K in RPBE. With shared crowding, none. The cycles already deposit from 548 K in rev-vdW-DF2 (solid MoO2), 548 K in r²SCAN+rVV10 (solid MoO2) and 598 K in optB88-vdW (solid MoO2), and only the favouring of that solid keeps this from counting. How much of it would form wasn't calculated. At 375 °C rev-vdW-DF2 favours solid C after Mo(PhMe)2, by 0.43 eV an atom; and MoO2 after O2, by 1.53 eV an atom; and MoO2 after H2, by 0.14 eV an atom. The model keeps such atoms on top, for another dose to remove, so a real film may be less pure, or that solid. Its outcome depends on steps whose tops weren't found. The precursor's carbon has no sink in the model's main runs, so any that stays shuts the face, and limits the growth by assumption. A lack of deposition by the precursor alone, or a window's upper end, is therefore no sign that it's stable. In the other limit, if its carbon can also become graphite with no barrier, which may be too easy, the precursor alone first goes on depositing at 100 °C in rev-vdW-DF2. Only bare C atoms and chains become graphite, so any other fragments can jam the face, and delay that by over 100 K. Near or below the simulated amounts of O*, DFT's layers rebuild the face or react, so their saturation is unsure, and a real face may go on reacting.", "rev-vdW-DF2": 623.0, "r²SCAN+rVV10": 673.0, "optB88-vdW": 648.0}, {"member": "O2 and then NH3", "note": "None up to 923 K in RPBE. With shared crowding, none. The cycles already deposit from 598 K in rev-vdW-DF2 (solid MoO2), 648 K in r²SCAN+rVV10 (solid MoO2) and 598 K in optB88-vdW (solid MoO2), and only the favouring of that solid keeps this from counting. How much of it would form wasn't calculated. At 400 °C rev-vdW-DF2 favours solid C after Mo(PhMe)2, by 0.43 eV an atom; and MoO2 after O2, by 1.51 eV an atom; and MoO2 after NH3, by 1.24 eV an atom. The model keeps such atoms on top, for another dose to remove, so a real film may be less pure, or that solid. Its outcome depends on steps whose tops weren't found. The precursor's carbon has no sink in the model's main runs, so any that stays shuts the face, and limits the growth by assumption. A lack of deposition by the precursor alone, or a window's upper end, is therefore no sign that it's stable. In the other limit, if its carbon can also become graphite with no barrier, which may be too easy, the precursor alone first goes on depositing at 100 °C in rev-vdW-DF2. Only bare C atoms and chains become graphite, so any other fragments can jam the face, and delay that by over 100 K. Near or below the simulated amounts of O*, DFT's layers rebuild the face or react, so their saturation is unsure, and a real face may go on reacting.", "rev-vdW-DF2": 648.0, "r²SCAN+rVV10": 698.0, "optB88-vdW": 648.0}, {"member": "O3", "note": "None up to 923 K in RPBE. With shared crowding, none. The cycles already deposit from 598 K in rev-vdW-DF2 (solid MoO2), 648 K in r²SCAN+rVV10 (solid MoO2) and 598 K in optB88-vdW (solid MoO2), and only the favouring of that solid keeps this from counting. How much of it would form wasn't calculated. At 400 °C rev-vdW-DF2 favours solid C after Mo(PhMe)2, by 0.43 eV an atom; and MoO2 after O3, by 1.65 eV an atom. The model keeps such atoms on top, for another dose to remove, so a real film may be less pure, or that solid. Its outcome depends on steps whose tops weren't found. With O2 or O3 alone, all 12 checked published processes of Co, Cu, Ni and W gave oxides, which can't grow in these cycles, so the growth of metallic Mo is probably false. The precursor's carbon has no sink in the model's main runs, so any that stays shuts the face, and limits the growth by assumption. A lack of deposition by the precursor alone, or a window's upper end, is therefore no sign that it's stable. In the other limit, if its carbon can also become graphite with no barrier, which may be too easy, the precursor alone first goes on depositing at 100 °C in rev-vdW-DF2. Only bare C atoms and chains become graphite, so any other fragments can jam the face, and delay that by over 100 K. Near or below the simulated amounts of O*, DFT's layers rebuild the face or react, so their saturation is unsure, and a real face may go on reacting.", "rev-vdW-DF2": 648.0, "r²SCAN+rVV10": 698.0, "optB88-vdW": 648.0}, {"member": "O3 and then H2", "note": "None up to 923 K in RPBE. With shared crowding, none. The cycles already deposit from 548 K in rev-vdW-DF2 (solid MoO2), 548 K in r²SCAN+rVV10 (solid MoO2) and 598 K in optB88-vdW (solid MoO2), and only the favouring of that solid keeps this from counting. How much of it would form wasn't calculated. At 375 °C rev-vdW-DF2 favours solid C after Mo(PhMe)2, by 0.43 eV an atom; and MoO2 after O3, by 1.67 eV an atom; and MoO2 after H2, by 0.14 eV an atom. The model keeps such atoms on top, for another dose to remove, so a real film may be less pure, or that solid. Its outcome depends on steps whose tops weren't found. The precursor's carbon has no sink in the model's main runs, so any that stays shuts the face, and limits the growth by assumption. A lack of deposition by the precursor alone, or a window's upper end, is therefore no sign that it's stable. In the other limit, if its carbon can also become graphite with no barrier, which may be too easy, the precursor alone first goes on depositing at 100 °C in rev-vdW-DF2. Only bare C atoms and chains become graphite, so any other fragments can jam the face, and delay that by over 100 K. Near or below the simulated amounts of O*, DFT's layers rebuild the face or react, so their saturation is unsure, and a real face may go on reacting.", "rev-vdW-DF2": 623.0, "r²SCAN+rVV10": 673.0, "optB88-vdW": 648.0}, {"member": "chd", "note": "None up to 923 K in rev-vdW-DF2, r²SCAN+rVV10, optB88-vdW and RPBE. The precursor's carbon has no sink in the model's main runs, so any that stays shuts the face, and limits the growth by assumption. A lack of deposition by the precursor alone, or a window's upper end, is therefore no sign that it's stable. In the other limit, if its carbon can also become graphite with no barrier, which may be too easy, the precursor alone first goes on depositing at 100 °C in rev-vdW-DF2. Only bare C atoms and chains become graphite, so any other fragments can jam the face, and delay that by over 100 K."}], "agreement": {"margin": 25.0, "all methods": {"on_each_member's_sign": {"agree": 10, "disagree": 0}, "on_each_pair's_order": {"agree": 7, "disagree": 9, "too_close_to_tell": 29}}, "r²SCAN+rVV10 against rev-vdW-DF2": {"on_each_member's_sign": {"agree": 10, "disagree": 0}, "on_each_pair's_order": {"agree": 8, "disagree": 9, "too_close_to_tell": 28}, "mean_difference": 80.0, "mean_absolute_difference_as_percent_of_the_mean_size": 12.7, "mean_absolute_difference_in_changes_between_members_as_percent_of_their_mean_size": 117.6}, "optB88-vdW against rev-vdW-DF2": {"on_each_member's_sign": {"agree": 10, "disagree": 0}, "on_each_pair's_order": {"agree": 18, "disagree": 0, "too_close_to_tell": 27}, "mean_difference": 7.5, "mean_absolute_difference_as_percent_of_the_mean_size": 1.2, "mean_absolute_difference_in_changes_between_members_as_percent_of_their_mean_size": 15.4}}}, {"quantity": "the width of the film's window of self-limited growth up to 400 °C, in K (25 for each temperature in it)", "methods_and_checks": ["Our own mean-field simulations of thermal ALD on one face of the film, every 25 °C from 50 to 650 °C, with rate constants from plane-wave DFT: rev-vdW-DF2's structures and vibrations, and each functional's single points. Doses are 10 Pa of the precursor for 2 s and 100 Pa of each co-reactant for 10 s. optB88-vdW is close kin to rev-vdW-DF2, and RPBE has no dispersion, which can give a molecule a false barrier to landing. The model has only the film's own surface and buries free carbon only where a quantity says so, so it can miss the decomposition that ends a real window. It assumes that by-products never return, so that an uphill cycle can run, that a dose of Si or B limits itself, and that just one layer of a compound film can react in a cycle, and mixes freely. It also assumes that H and a co-reactant's own species don't crowd the precursor's, though in DFT's layers they do. Many windows rest on that, so a note gives rev-vdW-DF2's value with shared crowding where it differs. Each cycle has its own list of steps, whose choice can change a carbon-bearing precursor's growth hundreds of times, and decide whether there is any. A full layer can jam, since a step's products need their whole size in it, which can give a false lack of growth. Growth can be very sensitive to those sizes: making one residue 7% smaller cut one cycle's a hundredfold, and giving fragments that differ only in H their own sizes, in place of one, moved some onsets by over 200 K, in several functionals alike. Growth counts as the film's where it's near its composition, the precursor doesn't go on depositing with its residues, and no one foreign solid stays favoured, with over one atom a nm² of its foreign elements on the face, through all the doses (in unlimited growth, the precursor's) of the last cycle, or of most of the last ones where they swing. One usually is after some dose, so a real film may be impure. Growth doesn't count as self-limited where a longer dose of the precursor, or of a co-reactant with Al or Zn, was found to raise the deposit steeply, to several layers. All four functionals put every checked deposition from a halide, a carbonyl or RuO4 too far uphill, by about half of its enthalpy's mean size, so a lack of growth, or etching, may be false even where they agree. This model missed our pass mark against published processes (70% of each outcome right, and temperatures within 50 K, better than guessing their median and 75% in order). So did an earlier version, whose cases guided its changes. It ran at its own doses, on flat faces, and is fitted to no case, but wasn't built blind to any. Growth counted, self-limited or not, at any temperature that the paper tried, unless one foreign solid stayed favoured. The figures are rev-vdW-DF2's. Its new cases are too few for a pass. Of 6 processes that grew the metal, it grew it in 3, but all of those are just old cases with one more dose. In 6 that grew an oxide or a nitride, it grew no metal, but nothing else either. For 7 precursors, its temperatures of decomposition were a mean 219 K from the published ones (42% of the absolute temperature; +162 K with its sign), or 120 K (23%; +40 K) if their carbon can become graphite, against 85 K for guessing their median. Many of the published ones are only upper bounds, and one is disputed. On the old cases, which are no test of the changes, it grew the metal in 19 of the 24 that did (RPBE in 4, and rev-vdW-DF2 in 2 if every adsorbate crowds every other), and wrongly in 3 of the 11 that didn't. It was off by 78 K (16%; +58 K) in 18 lowest reported temperatures of growth, against 47 K for guessing, and by 267 K (50%; +255 K) in 8 of decomposition, or 126 K (24%; +37 K) with graphite, against 86 K. Temperatures outside 50 to 650 °C count as those ends, and without graphite 9 of the 15 precursors didn't decompose below 650 °C. Most of the processes that grew the metal burn the ligands of Ru, Rh or Ir, and none confirms the model's growth from a chloride, or of a silicide or an aluminide. The model also missed our pass mark on published processes for Co, Cu, Ni, Pt, W and four nitrides, with no silicide or aluminide among them. They were listed beforehand, but the model was then changed after runs on closely related cycles, and a few weren't calculated. In rev-vdW-DF2 it grew the metal in 13 of 15 that did (7 if every adsorbate crowds every other, and 4 in RPBE), though two of those were only a Cu precursor's own decomposition. The count stayed at 13 until more of nitrogen's steps were added, which made it 14, but that came after these results had been seen, so the gain is no test. It grew the metal in just 2 of 12 more that had been set aside as poorer tests. It grew a conducting nitride in 2 of 10 that did, and only from 450 °C. Of 28 that gave an oxide, another nitride or nothing, it wrongly grew the conductor in 11 (4 with that crowding), and nothing in 14. With O₂ or O₃ as the only co-reactant, all 12 processes of Co, Cu, Ni and W really gave oxides, but it gave the metal in 7. It was off by a mean 122 K (23% of the absolute temperature; +89 K with its sign) in 11 lowest reported temperatures of growth, most of all on the nitrides, against 79 K for guessing their median. In 11 temperatures of decomposition, many only bounds and none on Cu or Ni, it was off by 264 K (51%; +264 K), or 135 K (26%; +84 K) with graphite, against 66 K. Those figures count as 650 °C the 2 that didn't grow below that, and the 7 that didn't decompose (1 with graphite)."], "members": [{"member": "(CH3)2NNH2", "note": "The precursor's carbon has no sink in the model's main runs, so any that stays shuts the face, and limits the growth by assumption. A lack of deposition by the precursor alone, or a window's upper end, is therefore no sign that it's stable. In the other limit, if its carbon can also become graphite with no barrier, which may be too easy, the precursor alone first goes on depositing at 100 °C in rev-vdW-DF2. Only bare C atoms and chains become graphite, so any other fragments can jam the face, and delay that by over 100 K.", "rev-vdW-DF2": 0.0, "r²SCAN+rVV10": 0.0, "optB88-vdW": 0.0, "RPBE": 0.0}, {"member": "(CH3)3CNH2", "note": "The precursor's carbon has no sink in the model's main runs, so any that stays shuts the face, and limits the growth by assumption. A lack of deposition by the precursor alone, or a window's upper end, is therefore no sign that it's stable. In the other limit, if its carbon can also become graphite with no barrier, which may be too easy, the precursor alone first goes on depositing at 100 °C in rev-vdW-DF2. Only bare C atoms and chains become graphite, so any other fragments can jam the face, and delay that by over 100 K.", "rev-vdW-DF2": 0.0, "r²SCAN+rVV10": 0.0, "optB88-vdW": 0.0, "RPBE": 0.0}, {"member": "CH3CH(CH3)OH", "note": "The precursor's carbon has no sink in the model's main runs, so any that stays shuts the face, and limits the growth by assumption. A lack of deposition by the precursor alone, or a window's upper end, is therefore no sign that it's stable. In the other limit, if its carbon can also become graphite with no barrier, which may be too easy, the precursor alone first goes on depositing at 100 °C in rev-vdW-DF2. Only bare C atoms and chains become graphite, so any other fragments can jam the face, and delay that by over 100 K.", "rev-vdW-DF2": 0.0, "r²SCAN+rVV10": 0.0, "optB88-vdW": 0.0, "RPBE": 0.0}, {"member": "CH3CH2I and then H2", "note": "The precursor's carbon has no sink in the model's main runs, so any that stays shuts the face, and limits the growth by assumption. A lack of deposition by the precursor alone, or a window's upper end, is therefore no sign that it's stable. In the other limit, if its carbon can also become graphite with no barrier, which may be too easy, the precursor alone first goes on depositing at 100 °C in rev-vdW-DF2. Only bare C atoms and chains become graphite, so any other fragments can jam the face, and delay that by over 100 K.", "rev-vdW-DF2": 0.0, "r²SCAN+rVV10": 0.0, "optB88-vdW": 0.0, "RPBE": 0.0}, {"member": "CH3CH2OH", "note": "The precursor's carbon has no sink in the model's main runs, so any that stays shuts the face, and limits the growth by assumption. A lack of deposition by the precursor alone, or a window's upper end, is therefore no sign that it's stable. In the other limit, if its carbon can also become graphite with no barrier, which may be too easy, the precursor alone first goes on depositing at 100 °C in rev-vdW-DF2. Only bare C atoms and chains become graphite, so any other fragments can jam the face, and delay that by over 100 K.", "rev-vdW-DF2": 0.0, "r²SCAN+rVV10": 0.0, "optB88-vdW": 0.0, "RPBE": 0.0}, {"member": "CH3OH", "note": "The precursor's carbon has no sink in the model's main runs, so any that stays shuts the face, and limits the growth by assumption. A lack of deposition by the precursor alone, or a window's upper end, is therefore no sign that it's stable. In the other limit, if its carbon can also become graphite with no barrier, which may be too easy, the precursor alone first goes on depositing at 100 °C in rev-vdW-DF2. Only bare C atoms and chains become graphite, so any other fragments can jam the face, and delay that by over 100 K.", "rev-vdW-DF2": 0.0, "r²SCAN+rVV10": 0.0, "optB88-vdW": 0.0, "RPBE": 0.0}, {"member": "H2", "note": "The precursor's carbon has no sink in the model's main runs, so any that stays shuts the face, and limits the growth by assumption. A lack of deposition by the precursor alone, or a window's upper end, is therefore no sign that it's stable. In the other limit, if its carbon can also become graphite with no barrier, which may be too easy, the precursor alone first goes on depositing at 100 °C in rev-vdW-DF2. Only bare C atoms and chains become graphite, so any other fragments can jam the face, and delay that by over 100 K.", "rev-vdW-DF2": 0.0, "r²SCAN+rVV10": 0.0, "optB88-vdW": 0.0, "RPBE": 0.0}, {"member": "H2O", "note": "The precursor's carbon has no sink in the model's main runs, so any that stays shuts the face, and limits the growth by assumption. A lack of deposition by the precursor alone, or a window's upper end, is therefore no sign that it's stable. In the other limit, if its carbon can also become graphite with no barrier, which may be too easy, the precursor alone first goes on depositing at 100 °C in rev-vdW-DF2. Only bare C atoms and chains become graphite, so any other fragments can jam the face, and delay that by over 100 K. Near or below the simulated amounts of O*, DFT's layers rebuild the face or react, so their saturation is unsure, and a real face may go on reacting.", "rev-vdW-DF2": 0.0, "r²SCAN+rVV10": 0.0, "optB88-vdW": 0.0, "RPBE": 0.0}, {"member": "H2O2", "note": "With shared crowding, 0 K. The precursor's own deposition leaves 0 K of rev-vdW-DF2's window if its carbon can also become graphite with no barrier. At 400 °C rev-vdW-DF2 favours solid C after Mo(PhMe)2, by 0.43 eV an atom; and MoO2 after H2O2, by 1.44 eV an atom. The model keeps such atoms on top, for another dose to remove, so a real film may be less pure, or that solid. Its outcome depends on steps whose tops weren't found. The precursor's carbon has no sink in the model's main runs, so any that stays shuts the face, and limits the growth by assumption. A lack of deposition by the precursor alone, or a window's upper end, is therefore no sign that it's stable. In the other limit, if its carbon can also become graphite with no barrier, which may be too easy, the precursor alone first goes on depositing at 100 °C in rev-vdW-DF2. Only bare C atoms and chains become graphite, so any other fragments can jam the face, and delay that by over 100 K. Near or below the simulated amounts of O*, DFT's layers rebuild the face or react, so their saturation is unsure, and a real face may go on reacting.", "rev-vdW-DF2": 50.0, "r²SCAN+rVV10": 0.0, "optB88-vdW": 50.0, "RPBE": 0.0}, {"member": "HCHO", "note": "The precursor's carbon has no sink in the model's main runs, so any that stays shuts the face, and limits the growth by assumption. A lack of deposition by the precursor alone, or a window's upper end, is therefore no sign that it's stable. In the other limit, if its carbon can also become graphite with no barrier, which may be too easy, the precursor alone first goes on depositing at 100 °C in rev-vdW-DF2. Only bare C atoms and chains become graphite, so any other fragments can jam the face, and delay that by over 100 K. Near or below the simulated amounts of O*, DFT's layers rebuild the face or react, so their saturation is unsure, and a real face may go on reacting.", "rev-vdW-DF2": 0.0, "r²SCAN+rVV10": 0.0, "optB88-vdW": 0.0, "RPBE": 0.0}, {"member": "HCOOH", "note": "With shared crowding, 0 K. The precursor's own deposition leaves 0 K of rev-vdW-DF2's window if its carbon can also become graphite with no barrier. At 400 °C rev-vdW-DF2 favours solid C after Mo(PhMe)2, by 0.43 eV an atom; and MoO2 after HCOOH, by 0.63 eV an atom. The model keeps such atoms on top, for another dose to remove, so a real film may be less pure, or that solid. The precursor's carbon has no sink in the model's main runs, so any that stays shuts the face, and limits the growth by assumption. A lack of deposition by the precursor alone, or a window's upper end, is therefore no sign that it's stable. In the other limit, if its carbon can also become graphite with no barrier, which may be too easy, the precursor alone first goes on depositing at 100 °C in rev-vdW-DF2. Only bare C atoms and chains become graphite, so any other fragments can jam the face, and delay that by over 100 K. At 375 °C in rev-vdW-DF2; 350 °C in r²SCAN+rVV10; 400 °C in optB88-vdW, where no growth is given, Mo starts to deposit within 200 more cycles, though perhaps not as the pure film. A functional was run so long at one temperature at most, so growth may start late at others too. Near or below the simulated amounts of O*, DFT's layers rebuild the face or react, so their saturation is unsure, and a real face may go on reacting.", "rev-vdW-DF2": 25.0, "r²SCAN+rVV10": 25.0, "optB88-vdW": 0.0, "RPBE": 0.0}, {"member": "HI and then H2", "note": "The precursor's carbon has no sink in the model's main runs, so any that stays shuts the face, and limits the growth by assumption. A lack of deposition by the precursor alone, or a window's upper end, is therefore no sign that it's stable. In the other limit, if its carbon can also become graphite with no barrier, which may be too easy, the precursor alone first goes on depositing at 100 °C in rev-vdW-DF2. Only bare C atoms and chains become graphite, so any other fragments can jam the face, and delay that by over 100 K.", "rev-vdW-DF2": 0.0, "r²SCAN+rVV10": 0.0, "optB88-vdW": 0.0, "RPBE": 0.0}, {"member": "N2H4", "note": "The precursor's carbon has no sink in the model's main runs, so any that stays shuts the face, and limits the growth by assumption. A lack of deposition by the precursor alone, or a window's upper end, is therefore no sign that it's stable. In the other limit, if its carbon can also become graphite with no barrier, which may be too easy, the precursor alone first goes on depositing at 100 °C in rev-vdW-DF2. Only bare C atoms and chains become graphite, so any other fragments can jam the face, and delay that by over 100 K. Near or below the simulated amounts of CN*, NH* and N*, DFT's layers rebuild the face or react, so their saturation is unsure, and a real face may go on reacting.", "rev-vdW-DF2": 0.0, "r²SCAN+rVV10": 0.0, "optB88-vdW": 0.0, "RPBE": 0.0}, {"member": "N2O", "note": "With shared crowding, 0 K. The precursor's own deposition leaves 0 K of rev-vdW-DF2's window if its carbon can also become graphite with no barrier. At 400 °C rev-vdW-DF2 favours solid C after Mo(PhMe)2, by 0.43 eV an atom; and MoO2 after N2O, by 1.63 eV an atom. The model keeps such atoms on top, for another dose to remove, so a real film may be less pure, or that solid. Its outcome depends on steps whose tops weren't found. The precursor's carbon has no sink in the model's main runs, so any that stays shuts the face, and limits the growth by assumption. A lack of deposition by the precursor alone, or a window's upper end, is therefore no sign that it's stable. In the other limit, if its carbon can also become graphite with no barrier, which may be too easy, the precursor alone first goes on depositing at 100 °C in rev-vdW-DF2. Only bare C atoms and chains become graphite, so any other fragments can jam the face, and delay that by over 100 K. Near or below the simulated amounts of O*, DFT's layers rebuild the face or react, so their saturation is unsure, and a real face may go on reacting.", "rev-vdW-DF2": 50.0, "r²SCAN+rVV10": 0.0, "optB88-vdW": 50.0, "RPBE": 0.0}, {"member": "NH3", "note": "The precursor's carbon has no sink in the model's main runs, so any that stays shuts the face, and limits the growth by assumption. A lack of deposition by the precursor alone, or a window's upper end, is therefore no sign that it's stable. In the other limit, if its carbon can also become graphite with no barrier, which may be too easy, the precursor alone first goes on depositing at 100 °C in rev-vdW-DF2. Only bare C atoms and chains become graphite, so any other fragments can jam the face, and delay that by over 100 K.", "rev-vdW-DF2": 0.0, "r²SCAN+rVV10": 0.0, "optB88-vdW": 0.0, "RPBE": 0.0}, {"member": "NH3 and then H2", "note": "The precursor's carbon has no sink in the model's main runs, so any that stays shuts the face, and limits the growth by assumption. A lack of deposition by the precursor alone, or a window's upper end, is therefore no sign that it's stable. In the other limit, if its carbon can also become graphite with no barrier, which may be too easy, the precursor alone first goes on depositing at 100 °C in rev-vdW-DF2. Only bare C atoms and chains become graphite, so any other fragments can jam the face, and delay that by over 100 K. Near or below the simulated amounts of CN*, DFT's layers rebuild the face or react, so their saturation is unsure, and a real face may go on reacting.", "rev-vdW-DF2": 0.0, "r²SCAN+rVV10": 0.0, "optB88-vdW": 0.0, "RPBE": 0.0}, {"member": "O2", "note": "With shared crowding, 0 K. The precursor's own deposition leaves 0 K of rev-vdW-DF2's window if its carbon can also become graphite with no barrier. At 400 °C rev-vdW-DF2 favours solid C after Mo(PhMe)2, by 0.43 eV an atom; and MoO2 after O2, by 1.51 eV an atom. The model keeps such atoms on top, for another dose to remove, so a real film may be less pure, or that solid. Its outcome depends on steps whose tops weren't found. With O2 or O3 alone, all 12 checked published processes of Co, Cu, Ni and W gave oxides, which can't grow in these cycles, so the growth of metallic Mo is probably false. The precursor's carbon has no sink in the model's main runs, so any that stays shuts the face, and limits the growth by assumption. A lack of deposition by the precursor alone, or a window's upper end, is therefore no sign that it's stable. In the other limit, if its carbon can also become graphite with no barrier, which may be too easy, the precursor alone first goes on depositing at 100 °C in rev-vdW-DF2. Only bare C atoms and chains become graphite, so any other fragments can jam the face, and delay that by over 100 K. Near or below the simulated amounts of O*, DFT's layers rebuild the face or react, so their saturation is unsure, and a real face may go on reacting.", "rev-vdW-DF2": 50.0, "r²SCAN+rVV10": 0.0, "optB88-vdW": 50.0, "RPBE": 0.0}, {"member": "O2 and then CH3OH", "note": "With shared crowding, 0 K. The precursor's own deposition leaves 0 K of rev-vdW-DF2's window if its carbon can also become graphite with no barrier. At 175 °C rev-vdW-DF2 favours solid C after Mo(PhMe)2, by 0.49 eV an atom; and MoO2 after O2, by 1.70 eV an atom; and MoC after CH3OH, by 0.30 eV an atom. The model keeps such atoms on top, for another dose to remove, so a real film may be less pure, or that solid. Its outcome depends on steps whose tops weren't found. The precursor's carbon has no sink in the model's main runs, so any that stays shuts the face, and limits the growth by assumption. A lack of deposition by the precursor alone, or a window's upper end, is therefore no sign that it's stable. In the other limit, if its carbon can also become graphite with no barrier, which may be too easy, the precursor alone first goes on depositing at 100 °C in rev-vdW-DF2. Only bare C atoms and chains become graphite, so any other fragments can jam the face, and delay that by over 100 K. Near or below the simulated amounts of O*, DFT's layers rebuild the face or react, so their saturation is unsure, and a real face may go on reacting.", "rev-vdW-DF2": 125.0, "r²SCAN+rVV10": 0.0, "optB88-vdW": 75.0, "RPBE": 0.0}, {"member": "O2 and then H2", "note": "With shared crowding, 0 K. The precursor's own deposition leaves 0 K of rev-vdW-DF2's window if its carbon can also become graphite with no barrier. At 375 °C rev-vdW-DF2 favours solid C after Mo(PhMe)2, by 0.43 eV an atom; and MoO2 after O2, by 1.53 eV an atom; and MoO2 after H2, by 0.14 eV an atom. The model keeps such atoms on top, for another dose to remove, so a real film may be less pure, or that solid. Its outcome depends on steps whose tops weren't found. The precursor's carbon has no sink in the model's main runs, so any that stays shuts the face, and limits the growth by assumption. A lack of deposition by the precursor alone, or a window's upper end, is therefore no sign that it's stable. In the other limit, if its carbon can also become graphite with no barrier, which may be too easy, the precursor alone first goes on depositing at 100 °C in rev-vdW-DF2. Only bare C atoms and chains become graphite, so any other fragments can jam the face, and delay that by over 100 K. Near or below the simulated amounts of O*, DFT's layers rebuild the face or react, so their saturation is unsure, and a real face may go on reacting.", "rev-vdW-DF2": 75.0, "r²SCAN+rVV10": 25.0, "optB88-vdW": 50.0, "RPBE": 0.0}, {"member": "O2 and then NH3", "note": "With shared crowding, 0 K. The precursor's own deposition leaves 0 K of rev-vdW-DF2's window if its carbon can also become graphite with no barrier. At 400 °C rev-vdW-DF2 favours solid C after Mo(PhMe)2, by 0.43 eV an atom; and MoO2 after O2, by 1.51 eV an atom; and MoO2 after NH3, by 1.24 eV an atom. The model keeps such atoms on top, for another dose to remove, so a real film may be less pure, or that solid. Its outcome depends on steps whose tops weren't found. The precursor's carbon has no sink in the model's main runs, so any that stays shuts the face, and limits the growth by assumption. A lack of deposition by the precursor alone, or a window's upper end, is therefore no sign that it's stable. In the other limit, if its carbon can also become graphite with no barrier, which may be too easy, the precursor alone first goes on depositing at 100 °C in rev-vdW-DF2. Only bare C atoms and chains become graphite, so any other fragments can jam the face, and delay that by over 100 K. Near or below the simulated amounts of O*, DFT's layers rebuild the face or react, so their saturation is unsure, and a real face may go on reacting.", "rev-vdW-DF2": 50.0, "r²SCAN+rVV10": 0.0, "optB88-vdW": 50.0, "RPBE": 0.0}, {"member": "O3", "note": "With shared crowding, 0 K. The precursor's own deposition leaves 0 K of rev-vdW-DF2's window if its carbon can also become graphite with no barrier. At 400 °C rev-vdW-DF2 favours solid C after Mo(PhMe)2, by 0.43 eV an atom; and MoO2 after O3, by 1.65 eV an atom. The model keeps such atoms on top, for another dose to remove, so a real film may be less pure, or that solid. Its outcome depends on steps whose tops weren't found. With O2 or O3 alone, all 12 checked published processes of Co, Cu, Ni and W gave oxides, which can't grow in these cycles, so the growth of metallic Mo is probably false. The precursor's carbon has no sink in the model's main runs, so any that stays shuts the face, and limits the growth by assumption. A lack of deposition by the precursor alone, or a window's upper end, is therefore no sign that it's stable. In the other limit, if its carbon can also become graphite with no barrier, which may be too easy, the precursor alone first goes on depositing at 100 °C in rev-vdW-DF2. Only bare C atoms and chains become graphite, so any other fragments can jam the face, and delay that by over 100 K. Near or below the simulated amounts of O*, DFT's layers rebuild the face or react, so their saturation is unsure, and a real face may go on reacting.", "rev-vdW-DF2": 50.0, "r²SCAN+rVV10": 0.0, "optB88-vdW": 50.0, "RPBE": 0.0}, {"member": "O3 and then H2", "note": "With shared crowding, 0 K. The precursor's own deposition leaves 0 K of rev-vdW-DF2's window if its carbon can also become graphite with no barrier. At 375 °C rev-vdW-DF2 favours solid C after Mo(PhMe)2, by 0.43 eV an atom; and MoO2 after O3, by 1.67 eV an atom; and MoO2 after H2, by 0.14 eV an atom. The model keeps such atoms on top, for another dose to remove, so a real film may be less pure, or that solid. Its outcome depends on steps whose tops weren't found. The precursor's carbon has no sink in the model's main runs, so any that stays shuts the face, and limits the growth by assumption. A lack of deposition by the precursor alone, or a window's upper end, is therefore no sign that it's stable. In the other limit, if its carbon can also become graphite with no barrier, which may be too easy, the precursor alone first goes on depositing at 100 °C in rev-vdW-DF2. Only bare C atoms and chains become graphite, so any other fragments can jam the face, and delay that by over 100 K. Near or below the simulated amounts of O*, DFT's layers rebuild the face or react, so their saturation is unsure, and a real face may go on reacting.", "rev-vdW-DF2": 75.0, "r²SCAN+rVV10": 25.0, "optB88-vdW": 50.0, "RPBE": 0.0}, {"member": "chd", "note": "The precursor's carbon has no sink in the model's main runs, so any that stays shuts the face, and limits the growth by assumption. A lack of deposition by the precursor alone, or a window's upper end, is therefore no sign that it's stable. In the other limit, if its carbon can also become graphite with no barrier, which may be too easy, the precursor alone first goes on depositing at 100 °C in rev-vdW-DF2. Only bare C atoms and chains become graphite, so any other fragments can jam the face, and delay that by over 100 K.", "rev-vdW-DF2": 0.0, "r²SCAN+rVV10": 0.0, "optB88-vdW": 0.0, "RPBE": 0.0}], "agreement": {"margin": 25.0, "all methods but RPBE": {"on_each_member's_sign": {"agree": 0, "disagree": 0, "too_close_to_tell": 23}, "on_each_pair's_order": {"agree": 0, "disagree": 0, "too_close_to_tell": 253}}, "all methods": {"on_each_member's_sign": {"agree": 0, "disagree": 0, "too_close_to_tell": 23}, "on_each_pair's_order": {"agree": 0, "disagree": 0, "too_close_to_tell": 253}}, "r²SCAN+rVV10 against rev-vdW-DF2": {"on_each_member's_sign": {"agree": 0, "disagree": 0, "too_close_to_tell": 23}, "on_each_pair's_order": {"agree": 0, "disagree": 0, "too_close_to_tell": 253}, "mean_difference": -20.7, "mean_absolute_difference_as_percent_of_the_mean_size": null, "mean_absolute_difference_in_changes_between_members_as_percent_of_their_mean_size": 87.4}, "optB88-vdW against rev-vdW-DF2": {"on_each_member's_sign": {"agree": 8, "disagree": 0, "too_close_to_tell": 15}, "on_each_pair's_order": {"agree": 115, "disagree": 0, "too_close_to_tell": 138}, "mean_difference": -5.43, "mean_absolute_difference_as_percent_of_the_mean_size": null, "mean_absolute_difference_in_changes_between_members_as_percent_of_their_mean_size": 28.0}, "RPBE against rev-vdW-DF2": {"on_each_member's_sign": {"agree": 0, "disagree": 0, "too_close_to_tell": 23}, "on_each_pair's_order": {"agree": 0, "disagree": 0, "too_close_to_tell": 253}, "mean_difference": -23.9, "mean_absolute_difference_as_percent_of_the_mean_size": null, "mean_absolute_difference_in_changes_between_members_as_percent_of_their_mean_size": 100.0}}}]}